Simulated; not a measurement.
{"formula": "Lu3ScO6", "space_group": "R-3", "property": "elastic stiffness", "method": {"name": "r²SCAN, from the stresses under strains of about 1% with the atoms relaxed, at 0 K", "program": "dft", "known_error": "In our tests of r²SCAN on semiconductors and insulators without moments, the bulk modulus was typically 6% from the measured one (167 crystals), and the shear modulus 4%, mostly too high (57)."}, "notes": ["The constants are the independent ones, in Voigt's notation, with x along a and y in the plane of a and b.", "The first three moduli are a polycrystal's, as Hill's means of Reuss's and Voigt's bounds, and they give the sound speeds and the Debye temperature. The hydrostatic bulk modulus is a single crystal's, in the limit of zero pressure. The minimum conductivity is Cahill's estimate of what vibrations alone would carry in the same solid fully disordered, at high temperature, and isn't the crystal's.", "An elastically stable crystal can still have unstable vibrations.", "The remaining notes are on the crystal's structure and ground state.", "The gap in r²SCAN is typically 20 to 30% too narrow, by our tests."], "values": {"bulk_modulus_GPa": 168, "shear_modulus_GPa": 75.3, "young_modulus_GPa": 196, "poisson_ratio": 0.3, "elastically_stable": true, "elastic_constants_GPa": {"C11": 284, "C12": 102, "C13": 127, "C33": 231, "C44": 72.9, "C14": -3.9, "C15": 9.6}, "density_g_per_cm3": 8.27, "hydrostatic_bulk_modulus_GPa": 167, "bulk_modulus_bounds_GPa": [167, 168], "shear_modulus_bounds_GPa": [73.6, 76.9], "universal_anisotropy_index": 0.22, "bulk_over_shear_modulus": 2.23, "young_moduli_along_x_y_z_GPa": [207, 207, 147], "linear_compressibilities_along_x_y_z_per_TPa": [1.82, 1.82, 2.33], "longitudinal_sound_speed_km_per_s": 5.69, "transverse_sound_speed_km_per_s": 3.02, "mean_sound_speed_km_per_s": 3.37, "debye_temperature_K": 423, "minimum_lattice_thermal_conductivity_W_per_m_K": 1.2}, "structure": {"cell": {"a": 9.266, "c": 10.786}, "sites": [["Lu", "18f", 0.0411, 0.2666, 0.2062], ["Sc", "3a", 0, 0, 0], ["Sc", "3b", 0, 0, 0.5], ["O", "18f", 0.0258, 0.2112, 0.4024], ["O", "18f", 0.0279, 0.1865, 0.8771]], "relaxed_in": "r²SCAN", "starting_structure": "a guess, made by putting other elements into another crystal's structure, and relaxing or resizing it with learned potentials"}, "ground_state": {"method": "r²SCAN", "program": "dft", "energy_above_hull_meV_per_atom": 0, "magnetic_order": "none"}, "run_times": {"this_property": ["r²SCAN relaxation in a fixed cell for the elastic constants, 5 runs (20 atoms, 81 k-points): from 8 s (2 steps) to 27 s (4 steps) on 16 vCPUs (AMD EPYC), summing to 1.9 min."]}}